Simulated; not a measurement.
{"material": "P4/mmm MnPd(101) on P-1 Mg₂V₂O₇(001)", "family": "metals on semiconductors and insulators", "design": {"substrate": "Mg2V2O7", "film": "MnPd", "fit": 1}, "method": "One abrupt interface between two stoichiometric slabs in vacuum, at 0 K, with the film strained to the substrate. Indices are on the axes of each space group's standard setting. Each crystal was relaxed beforehand in r²SCAN+rVV10 in VASP. The learned potential PET-MAD ranked its faces and endings, and with D3 chose the arrangement, and but for magnetic metals and some other magnets set the film's thinning and inner displacements and each slab's far face, which DFT holds as they are. r²SCAN+rVV10 in our DFT code (PAW, 480 eV, dipole correction) relaxed up to 6 Å on each side of the interface, and the same atoms of each slab alone, for up to three pairs of endings. The values are those of the pair with the highest work of separation less the cost of its two cuts, which is the potential's less what the bare slabs gain in DFT. Band edges are those of the unstrained bulk crystals in HSE06, plus any spin–orbit shift from r²SCAN in VASP, lined up by the atoms' potentials in each slab's middle, and followed to the interface along any field there.", "check_against_measurements": {"summary": "The barriers were compared with published measurements on 249 pairs, whatever face was measured and with a pair's two barriers related by its measured gap, and were 0.45 eV off for electrons and 0.53 for holes (root mean square), with the largest misses on wide gaps. Their differences between two substrates under one metal beat predicting none, though for electrons only narrowly without the gaps of over 5 eV, but those between two metals on one substrate didn't: they were 0.44 eV off against 0.38, though 70% of those measured at 0.2 eV or more had the right sign. The works were compared with those of 62 pairs, mostly from liquid drops on ceramics or glass and then raised by 28% (the median by which the solid metals' calculated surface energies exceed their liquids' measured surface tensions), and were 0.76 J/m² too high on average, most of all on nitrides, SiC and diamond, and their differences were worse than predicting none (1.04 against 0.54 J/m²). The dipole is unchecked. Where two metals' barriers were calculated to differ by 0.65 eV or more, the measured difference was typically a third of that, so a ranking of metals is the calculation's, and may not hold in real contacts. The 25 electron barriers that were calculated at 0.6 eV or less, with 1.5 eV or more for holes, were 0.5 eV too low on average. About a fifth of the library was added after this comparison: most of its magnets, ordered alloys and semimetals, every crystal of over 24 atoms, and those with Pr, Nd or a noble gas. Eleven electron barriers with those metals, seven of them Cr's, were then 0.77 eV off, or 0.43 without Cr on BN, which was 2.2 eV too low. Three more were stopped unfinished.", "properties": {"electron barrier": {"bar": "missed, with an error in a change of substrate of 0.63 eV, against a bar of 0.40 and 1.31 for predicting no change", "least_change_taken_as_resolved": "0.65 eV"}, "hole barrier": {"bar": "missed, with an error in a change of substrate of 0.80 eV, against a bar of 0.40 and 1.71 for predicting no change", "least_change_taken_as_resolved": "0.8 eV"}}, "failed": {"a barrier's change between two metals on one substrate": "an error of 0.44 eV, against a bar of 0.40 and 0.38 for predicting no change", "work of separation": "an error in a change of 1.04 J/m², against a bar of 0.45 and 0.54 for predicting no change"}}, "known_limit": "Against measurements of liquid metals on crystals with a gap, this method's works of separation did worse than predicting no change. They are those of ideal, clean faces, and can be many times the measured ones, above all on diamond, SiC and nitrides.", "warnings": ["r²SCAN often makes a magnetic metal's moments too large, as it may MnPd's.", "Nothing tests how far the two crystals would react in time, or whether this interface could be grown. Other faces, endings or oxygen contents can give very different values."], "caution": "Some of these results are doubtful; see the notes after them.", "substrate": {"formula": "Mg2V2O7", "space_group": "P-1", "lattice_lengths_A": [4.923, 5.367, 10.513], "face": "(001)", "cells_in_the_ending": 1, "outer_planes_before_relaxing": "O₂, Mg at 0.4 Å, V at 0.9 Å, O₂ at 1.8 Å", "on_the_relaxed_bare_face": "each element's outermost atom lies at a depth of 0.0 Å for O, 0.6 Å for Mg and 1.0 Å for V", "hse06_gap_eV": 4.22, "r2scan_rvv10_gap_without_spin_orbit_coupling_eV": 3.02, "spin_orbit_coupling_included": false, "bare_ionisation_energy_eV": 8.21, "bare_electron_affinity_eV": 3.99}, "film": {"formula": "MnPd", "space_group": "P4/mmm", "lattice_lengths_A": [2.842, 2.842, 3.6], "face": "(101)", "cells_in_the_ending": 1, "outer_planes_before_relaxing": "Mn₂Pd₂, Mn₂Pd₂ at 2.2 Å", "on_the_relaxed_bare_face": "each element's outermost atom lies at a depth of 0.0 Å for Mn and 0.1 Å for Pd", "note": "The lattice lengths are the unstrained crystal's, and the bare levels the strained film's.", "bare_work_function_eV": 4.69}, "fit": "2 cells of MnPd(101) on 2 of Mg₂V₂O₇(001), with [1-1-1] along [010], in 52.3 Å² and 136 atoms; the film is strained by +4.7% and −4.2% in the plane and −0.3% along its normal", "values": {"electron_barrier_eV": 0.47, "hole_barrier_eV": 3.76, "work_of_separation_J_per_m2": 1.05, "shortest_distance_across_A": 1.95, "interface_dipole_eV": 0.24}, "standard_errors": {"electron_barrier_eV": 0.2, "hole_barrier_eV": 0.2, "interface_dipole_eV": 0.2}, "definitions": {"electron_barrier_eV": "The substrate's conduction edge less the Fermi level.", "hole_barrier_eV": "The Fermi level less the substrate's valence edge.", "work_of_separation_J_per_m2": "The energy to part the interface into two relaxed slabs, with the film still strained.", "shortest_distance_across_A": "The shortest distance between an atom of the substrate and one of the film.", "interface_dipole_eV": "How far joining raises the film's levels against the substrate's, from where a common vacuum level puts them.", "standard_errors": "Rough allowances for tied endings, a field in a slab, charge in r²SCAN's bands or a semimetal's gap on the k-mesh. They aren't statistical, and leave out the method's own error."}, "search": ["the learned potential PET-MAD, with D3's dispersion, relaxed 32 placings, and has a work of separation of 1.85 J/m² for this one", "Mg₂V₂O₇ ends, before relaxing and in one cell of its face, in O₂, Mg at 0.4 Å, V at 0.9 Å, O₂ at 1.8 Å", "MnPd ends, before relaxing and in one cell of its face, in Mn₂Pd₂, Mn₂Pd₂ at 2.2 Å", "MnPd's (101) is (111) on the fcc-like axes that are often used for it", "the potential has no spin, and was given V in place of Mn", "in the search, magnetic MnPd kept its bulk's structure throughout"], "other_endings": [], "bonding": "shortest distance across 1.95 Å (Mn–O, the film's atom first); contacts within 1.17 times their covalent radii and 0.7 Å of both atoms' shortest: Mn–O 7.7 per nm² at 1.95–2.02 Å, Pd–O 1.9 per nm² at 2.31 Å, Pd–V 3.8 per nm² at 3.32–3.41 Å", "magnetism": ["bulk MnPd is antiferromagnetic, with 4.1 µB on Mn, which came lowest from 6 collinear starts in VASP's r²SCAN before it was relaxed, by 89 meV for each magnetic atom; longer and non-collinear orders weren't tried, and the real crystal's may differ", "in our DFT code's spheres, which differ from VASP's, its magnetic atoms nearest the interface have 3.5 to 3.7 µB on Mn, against 4.2 µB on Mn at the bare face; inside the slab they have 4.1 µB on Mn", "MnPd's cells are counted as magnetic ones, and its slab's moments needn't cancel", "with spins started as in the bulk, the joined cell has 0.4 µB, and its parts 0.0"], "moments_of_the_structures_atoms_bohr_magnetons": [-0.0, -0.0, 0.0, 0.0, -0.0, 0.0, -0.0, 0.0, 0.0, -0.0, -0.0, -0.0, 0.0, 0.0, 0.0, -0.0, -0.0, -0.0, 0.01, 0.0, -0.0, -0.0, -0.0, -0.0, 0.0, 0.02, -0.0, -0.0, -0.0, 0.01, -0.0, 0.0, -0.0, -0.0, -0.0, 0.0, -0.03, 0.01, 0.0, -0.01, -0.6, -0.0, 0.02, 0.02, -0.0, -0.0, 0.0, 0.0, -0.0, 0.0, -0.0, 0.0, 0.0, -0.0, -0.0, 0.0, 0.0, 0.0, 0.0, -0.0, -0.0, -0.0, 0.01, 0.0, -0.0, -0.0, -0.0, -0.0, 0.0, 0.04, -0.0, -0.0, -0.0, 0.0, -0.0, -0.0, -0.0, -0.0, 0.0, 0.0, 0.06, -0.02, 0.01, 0.01, 0.76, 0.0, -0.04, 0.0, 4.24, 0.02, -4.23, -0.02, 4.09, 0.01, -4.09, -0.01, 4.09, 0.02, -4.09, -0.02, 4.08, 0.01, -4.09, -0.02, 4.05, 0.03, -4.02, -0.03, 3.62, 0.0, -3.6, -0.03, 4.23, 0.02, -4.24, -0.02, 4.09, 0.01, -4.09, -0.01, 4.09, 0.01, -4.09, -0.02, 4.08, 0.03, -4.08, -0.02, 4.07, 0.0, -4.05, 0.0, 3.68, 0.02, -3.54, -0.03], "structure": {"cell_A": [[-0.784, 5.309, 0.0], [-9.846, 0.0, 0.0], [0.0, 0.0, 46.08]], "symbols": "O O Mg V O O O V Mg O O O O Mg V O O O V Mg O O O O Mg V O O O V Mg O O O O Mg V O O O V Mg O O O O Mg V O O O V Mg O O O O Mg V O O O V Mg O O O O Mg V O O O V Mg O O O O Mg V O O O V Mg O O Mn Pd Mn Pd Mn Pd Mn Pd Mn Pd Mn Pd Mn Pd Mn Pd Mn Pd Mn Pd Mn Pd Mn Pd Mn Pd Mn Pd Mn Pd Mn Pd Mn Pd Mn Pd Mn Pd Mn Pd Mn Pd Mn Pd Mn Pd Mn Pd", "substrate_atoms": 88, "positions_from_the_learned_potential_A": [[-2.29, 3.11, 6.97], [-3.95, 0.85, 7.24], [-0.89, 4.48, 7.55], [-3.37, 2.27, 7.93], [-4.64, 3.26, 8.51], [-2.04, 5.15, 8.92], [-2.68, 2.03, 9.6], [-1.72, 0.67, 10.25], [-4.19, 3.04, 10.74], [-0.33, 1.28, 11.03], [-3.45, 4.9, 11.18], [-0.74, 3.85, 12.01], [-3.01, 2.14, 12.26], [-4.08, 0.38, 12.47], [-1.66, 2.86, 13.04], [-0.61, 1.56, 13.73], [-2.16, 3.76, 14.31], [-4.54, 5.25, 14.48], [-4.84, 1.02, 15.28], [-3.36, 4.24, 15.79], [-4.05, 2.35, 15.96], [-1.34, 0.57, 16.21], [-4.69, 5.25, 17.05], [-1.98, 3.48, 17.31], [-2.67, 1.58, 17.47], [-1.19, 4.8, 17.98], [-1.49, 0.57, 18.79], [-3.87, 2.06, 18.96], [-5.42, 4.26, 19.54], [-4.37, 2.97, 20.23], [-1.17, 0.13, 20.79], [-3.01, 3.64, 21.03], [-0.45, 1.96, 21.14], [-2.53, 0.87, 22.23], [-0.8, 4.58, 22.36], [-1.82, 2.77, 22.45], [-4.35, 5.18, 23.15], [-3.42, 3.81, 23.93], [-4.27, 0.88, 24.26], [-1.53, 3.24, 26.12], [-2.92, 4.29, 25.74], [-0.35, 1.85, 25.49], [-1.75, 0.57, 25.51], [-4.62, 3.84, 26.3], [-7.21, 3.11, 6.97], [-8.87, 0.85, 7.24], [-5.82, 4.48, 7.55], [-8.3, 2.27, 7.93], [-9.57, 3.26, 8.51], [-6.97, 5.15, 8.92], [-7.61, 2.03, 9.6], [-6.64, 0.67, 10.25], [-9.11, 3.04, 10.74], [-5.25, 1.28, 11.03], [-8.37, 4.9, 11.18], [-5.66, 3.85, 12.01], [-7.93, 2.14, 12.26], [-9.0, 0.38, 12.47], [-6.58, 2.86, 13.04], [-5.53, 1.56, 13.73], [-7.08, 3.76, 14.31], [-9.46, 5.25, 14.48], [-9.76, 1.02, 15.28], [-8.28, 4.24, 15.79], [-8.97, 2.35, 15.96], [-6.27, 0.57, 16.21], [-9.61, 5.25, 17.05], [-6.9, 3.48, 17.31], [-7.59, 1.58, 17.47], [-6.12, 4.8, 17.98], [-6.41, 0.57, 18.79], [-8.8, 2.06, 18.96], [-10.35, 4.26, 19.54], [-9.3, 2.97, 20.23], [-6.09, 0.13, 20.79], [-7.96, 3.65, 21.1], [-5.31, 1.95, 21.24], [-7.51, 0.91, 22.29], [-5.62, 4.54, 22.21], [-6.71, 2.81, 22.42], [-8.85, 0.36, 23.19], [-9.07, 4.83, 24.64], [-9.77, 1.73, 23.65], [-6.71, 3.14, 24.48], [-7.69, 4.07, 25.57], [-5.29, 2.07, 25.41], [-6.19, 0.36, 26.17], [-8.58, 2.53, 26.33], [-1.46, 3.49, 39.11], [-3.72, 2.17, 39.11], [-4.11, 4.82, 39.11], [-1.06, 0.84, 39.11], [-2.61, 1.04, 36.88], [-10.19, 2.37, 36.88], [-10.58, 5.02, 36.88], [-3.0, 3.7, 36.88], [-9.08, 1.24, 34.66], [-2.28, 5.22, 34.66], [-1.89, 2.57, 34.66], [-9.47, 3.9, 34.66], [-1.17, 4.1, 32.43], [-3.44, 2.77, 32.43], [-3.05, 0.12, 32.43], [-0.78, 1.44, 32.43], [-2.33, 1.65, 30.21], [-9.91, 2.97, 30.21], [-9.52, 0.32, 30.21], [-2.72, 4.3, 30.21], [-4.27, 4.5, 27.98], [-1.22, 0.52, 27.98], [-1.61, 3.17, 27.98], [-3.87, 1.85, 27.98], [-5.99, 0.84, 39.11], [-9.04, 4.82, 39.11], [-8.65, 2.17, 39.11], [-6.38, 3.49, 39.11], [-7.93, 3.7, 36.88], [-5.66, 5.02, 36.88], [-5.27, 2.37, 36.88], [-7.53, 1.04, 36.88], [-4.55, 3.9, 34.66], [-6.81, 2.57, 34.66], [-7.21, 5.22, 34.66], [-4.16, 1.24, 34.66], [-5.7, 1.44, 32.43], [-7.97, 0.12, 32.43], [-8.36, 2.77, 32.43], [-6.1, 4.1, 32.43], [-7.64, 4.3, 30.21], [-4.59, 0.32, 30.21], [-4.98, 2.97, 30.21], [-7.25, 1.65, 30.21], [-8.8, 1.85, 27.98], [-6.53, 3.17, 27.98], [-6.14, 0.52, 27.98], [-9.19, 4.5, 27.98]], "relaxed_positions_A": [[-2.29, 3.11, 6.97], [-3.95, 0.85, 7.24], [-0.89, 4.48, 7.55], [-3.37, 2.27, 7.93], [-4.64, 3.26, 8.51], [-2.04, 5.15, 8.92], [-2.68, 2.03, 9.6], [-1.72, 0.67, 10.25], [-4.19, 3.04, 10.74], [-0.33, 1.28, 11.03], [-3.45, 4.9, 11.18], [-0.74, 3.85, 12.01], [-3.01, 2.14, 12.26], [-4.08, 0.38, 12.47], [-1.66, 2.86, 13.04], [-0.61, 1.56, 13.73], [-2.16, 3.76, 14.31], [-4.54, 5.25, 14.48], [-4.84, 1.02, 15.28], [-3.36, 4.24, 15.79], [-4.05, 2.35, 15.96], [-1.34, 0.57, 16.21], [-4.69, 5.25, 17.05], [-1.98, 3.48, 17.31], [-2.67, 1.58, 17.47], [-1.19, 4.8, 17.98], [-1.49, 0.57, 18.79], [-3.87, 2.06, 18.96], [-5.42, 4.26, 19.54], [-4.37, 2.97, 20.23], [-1.17, 0.13, 20.79], [-3.02, 3.65, 21.02], [-0.43, 1.95, 21.15], [-2.57, 0.91, 22.16], [-0.78, 4.56, 22.26], [-1.78, 2.77, 22.47], [-4.29, 5.16, 23.11], [-3.21, 3.83, 23.78], [-4.07, 0.75, 24.39], [-1.66, 2.84, 26.23], [-2.93, 3.88, 25.61], [-0.36, 1.56, 25.62], [-1.55, 0.12, 26.03], [-4.43, 3.2, 26.37], [-7.21, 3.11, 6.97], [-8.87, 0.85, 7.24], [-5.82, 4.48, 7.55], [-8.3, 2.27, 7.93], [-9.57, 3.26, 8.51], [-6.97, 5.15, 8.92], [-7.61, 2.03, 9.6], [-6.64, 0.67, 10.25], [-9.11, 3.04, 10.74], [-5.25, 1.28, 11.03], [-8.37, 4.9, 11.18], [-5.66, 3.85, 12.01], [-7.93, 2.14, 12.26], [-9.0, 0.38, 12.47], [-6.58, 2.86, 13.04], [-5.53, 1.56, 13.73], [-7.08, 3.76, 14.31], [-9.46, 5.25, 14.48], [-9.76, 1.02, 15.28], [-8.28, 4.24, 15.79], [-8.97, 2.35, 15.96], [-6.27, 0.57, 16.21], [-9.61, 5.25, 17.05], [-6.9, 3.48, 17.31], [-7.59, 1.58, 17.47], [-6.12, 4.8, 17.98], [-6.41, 0.57, 18.79], [-8.8, 2.06, 18.96], [-10.35, 4.26, 19.54], [-9.3, 2.97, 20.23], [-6.09, 0.13, 20.79], [-7.95, 3.64, 21.08], [-5.32, 1.95, 21.24], [-7.56, 0.92, 22.26], [-5.63, 4.54, 22.25], [-6.72, 2.79, 22.46], [-8.88, 0.33, 23.16], [-9.12, 4.74, 24.55], [-9.89, 1.61, 23.72], [-6.72, 2.88, 24.48], [-7.82, 3.84, 25.52], [-5.43, 1.69, 25.46], [-6.23, -0.01, 26.2], [-8.63, 2.48, 26.41], [-1.64, 2.81, 39.41], [-3.91, 1.48, 39.41], [-4.3, 4.14, 39.41], [-1.25, 0.15, 39.41], [-2.79, 0.36, 37.19], [-10.37, 1.68, 37.19], [-10.77, 4.34, 37.19], [-3.19, 3.01, 37.19], [-9.26, 0.56, 34.96], [-2.47, 4.54, 34.96], [-2.07, 1.88, 34.96], [-9.66, 3.21, 34.96], [-1.34, 3.52, 32.72], [-3.58, 2.17, 32.76], [-3.2, -0.49, 32.71], [-0.94, 0.87, 32.76], [-2.44, 1.1, 30.52], [-10.07, 2.47, 30.5], [-9.71, -0.15, 30.52], [-2.87, 3.74, 30.45], [-4.38, 4.1, 28.13], [-1.3, 0.17, 28.33], [-1.65, 2.81, 28.21], [-3.95, 1.46, 28.45], [-6.17, 0.15, 39.41], [-9.22, 4.14, 39.41], [-8.83, 1.48, 39.41], [-6.56, 2.81, 39.41], [-8.11, 3.01, 37.19], [-5.84, 4.34, 37.19], [-5.45, 1.68, 37.19], [-7.72, 0.36, 37.19], [-4.73, 3.21, 34.96], [-7.0, 1.88, 34.96], [-7.39, 4.54, 34.96], [-4.34, 0.56, 34.96], [-5.85, 0.83, 32.72], [-8.14, -0.47, 32.76], [-8.52, 2.17, 32.72], [-6.24, 3.5, 32.76], [-7.8, 3.78, 30.57], [-4.73, -0.27, 30.44], [-5.1, 2.4, 30.59], [-7.4, 1.09, 30.49], [-8.82, 1.62, 28.23], [-6.56, 2.81, 28.52], [-6.22, 0.14, 28.14], [-9.3, 4.25, 28.47]], "largest_force_eV_per_A": 0.054}, "notes_on_the_results": {"warnings": ["The Fermi level has reached r²SCAN's own conduction band, whose carriers hold it back, so the barriers are less sure. The edges are read just behind the relaxed atoms.", "The joined cell has rearranged, moving an atom of O in Mg₂V₂O₇ by 1.8 Å, and another search could end elsewhere."]}, "run_times": ["structure search with the learned potential PET-MAD and D3 (136 atoms): 311 s on 16 vCPUs (AMD EPYC).", "r²SCAN+rVV10 potentials and edges of a bulk crystal in our DFT code (22 atoms): 8 s on 16 vCPUs (AMD EPYC).", "HSE06 band edges of a bulk crystal in our DFT code (22 atoms): 21 s on 16 vCPUs (Intel Xeon).", "r²SCAN+rVV10 relaxation of a slab in our DFT code, 3 runs (48 to 136 atoms): 56 to 3,227 s each on 16 vCPUs (AMD EPYC).", "r²SCAN+rVV10 single point of a slab in our DFT code (136 atoms): 623 s on 60 vCPUs (Intel Xeon).", "r²SCAN+rVV10 single point of a slab in our DFT code, 2 runs (48 to 88 atoms): 138 to 139 s each on 16 vCPUs (Intel Xeon)."]}